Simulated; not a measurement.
{"material": "Pna2₁ ZnGeN₂(010) on Pm-3m SrMnO₃(100)", "family": "junctions of semiconductors and insulators", "design": {"substrate": "SrMnO3", "film": "ZnGeN2", "fit": 1}, "method": "One abrupt interface between two stoichiometric slabs in vacuum, at 0 K, with the film strained to the substrate. Indices are on the axes of each space group's standard setting. Each crystal was relaxed beforehand in r²SCAN+rVV10 in VASP. The learned potential PET-MAD ranked its faces and endings, and with D3 chose the arrangement, and but for magnetic metals and some other magnets set the film's thinning and inner displacements and each slab's far face, which DFT holds as they are. r²SCAN+rVV10 in our DFT code (PAW, 480 eV, dipole correction) relaxed up to 6 Å on each side of the interface, and the same atoms of each slab alone, for up to three pairs of endings. The values are those of the pair with the highest work of separation less the cost of its two cuts, which is the potential's less what the bare slabs gain in DFT. Band edges are those of the unstrained bulk crystals in HSE06, plus any spin–orbit shift from r²SCAN in VASP, lined up by the atoms' potentials in each slab's middle, and followed to the interface along any field there.", "check_against_measurements": {"summary": "The valence offsets were compared with published measurements on 103 pairs, whatever face was measured, and the conduction offsets on 40, many of them derived from measured gaps. They were 0.91 and 0.93 eV off (root mean square). Half of the valence offsets were within 0.38 eV, but 19 missed by over 1 eV, and the worst by 3.9 eV. Sorted afterwards, those with a face that is said to be made neutral by a partly filled plane, or with a warning of a field, did no better than predicting no change, and those with a gap of over 6 eV were about 1.2 eV off. The work and the dipole are unchecked. About a fifth of the library was added after this comparison: most of its magnets, ordered alloys and semimetals, every crystal of over 24 atoms, and those with Pr, Nd or a noble gas.", "properties": {"valence offset": {"bar": "missed, with a mean error in a change of 0.92 eV, against a bar of 0.35 and 1.76 for predicting no change", "least_change_taken_as_resolved": "0.95 eV"}, "conduction offset": {"bar": "missed, with a mean error in a change of 0.70 eV, against a bar of 0.35 and 1.42 for predicting no change", "least_change_taken_as_resolved": "0.95 eV"}}}, "known_limit": "Our DFT code often warns that a k-mesh, which is shifted off Γ, lacks the crystal's symmetry. For 107 bulk crystals with that warning, the HSE06 gaps were within 0.1 eV of VASP's. Its effect on the slabs is untested.", "warnings": ["HSE06 can miss a magnet's gap by over 1 eV. It makes those of iron(III)'s and chromium(III)'s oxides too wide, and those of manganese(II)'s compounds too narrow.", "Nothing tests how far the two crystals would react in time, or whether this interface could be grown. Other faces, endings or oxygen contents can give very different values."], "caution": "Some of these results are doubtful; see the notes after them.", "substrate": {"formula": "SrMnO3", "space_group": "Pm-3m", "lattice_lengths_A": [3.789, 3.789, 3.789], "face": "(100)", "cells_in_the_ending": 1, "outer_planes_before_relaxing": "Mn₂O₄, Sr₂O₂ at 1.9 Å", "on_the_relaxed_bare_face": "each element's outermost atom lies at a depth of 0.0 Å for O, 0.1 Å for Mn and 1.8 Å for Sr", "space_group_note": "The group is that without the spins. The cell was relaxed in a magnetic order of lower symmetry.", "hse06_gap_eV": 1.95, "r2scan_rvv10_gap_without_spin_orbit_coupling_eV": 0.97, "spin_orbit_coupling_included": false, "bare_ionisation_energy_eV": 7.91, "bare_electron_affinity_eV": 5.96}, "film": {"formula": "ZnGeN2", "space_group": "Pna2_1", "lattice_lengths_A": [5.439, 6.42, 5.182], "face": "(010)", "cells_in_the_ending": 1, "outer_planes_before_relaxing": "ZnGeN₂, ZnGeN₂ at 1.7 Å", "on_the_relaxed_bare_face": "each element's outermost atom lies at a depth of 0.0 Å for N, 0.3 Å for Zn and 0.4 Å for Ge", "note": "The lattice lengths are the unstrained crystal's, and the bare levels the strained film's.", "hse06_gap_eV": 3.26, "r2scan_rvv10_gap_without_spin_orbit_coupling_eV": 2.27, "spin_orbit_coupling_included": true, "bare_ionisation_energy_eV": 6.98, "bare_electron_affinity_eV": 3.72}, "fit": "1 cell of ZnGeN₂(010) on 1 of SrMnO₃(100), with [100] along [011], in 28.7 Å² and 108 atoms; the film is strained by +3.4% and −1.5% in the plane and −0.2% along its normal", "values": {"valence_offset_eV": 0.2, "conduction_offset_eV": 1.51, "work_of_separation_J_per_m2": 3.09, "shortest_distance_across_A": 1.87, "interface_dipole_eV": -0.74, "alignment": "staggered (type II), with the lower conduction edge in SrMnO₃ and the higher valence edge in ZnGeN₂"}, "standard_errors": {"work_of_separation_J_per_m2": 0.01, "valence_offset_eV": 0.03, "conduction_offset_eV": 0.03, "interface_dipole_eV": 0.05}, "definitions": {"valence_offset_eV": "The film's valence edge less the substrate's.", "conduction_offset_eV": "The film's conduction edge less the substrate's.", "work_of_separation_J_per_m2": "The energy to part the interface into two relaxed slabs, with the film still strained.", "shortest_distance_across_A": "The shortest distance between an atom of the substrate and one of the film.", "interface_dipole_eV": "How far joining raises the film's levels against the substrate's, from where a common vacuum level puts them.", "standard_errors": "Rough allowances for tied endings, a field in a slab, charge in r²SCAN's bands or a semimetal's gap on the k-mesh. They aren't statistical, and leave out the method's own error."}, "search": ["the learned potential PET-MAD, with D3's dispersion, relaxed 32 placings of 4 pairs of endings, and has a work of separation of 2.64 J/m² for this one", "SrMnO₃ ends, before relaxing and in one cell of its face, in Mn₂O₄, Sr₂O₂ at 1.9 Å", "ZnGeN₂ ends, before relaxing and in one cell of its face, in ZnGeN₂, ZnGeN₂ at 1.7 Å", "the potential has no spin, and was given Ge in place of Mn"], "other_endings": ["in the same DFT with ZnGeN₂ ending in another arrangement of the same planes, which ranks 0.05 J/m² behind: valence offset +0.13 eV, conduction offset +1.44 eV, dipole −0.85 eV and work of separation 3.06 J/m², with a bare ionisation energy of 6.94 eV for ZnGeN₂ and N–Mn nearest across (its joined cell's furthest atom, of O, moved 0.71 Å; less sure, for states deep in a bare slab's gap)", "in the same DFT with SrMnO₃ ending in Sr₂O₂, Mn₂O₄ at 1.9 Å and ZnGeN₂ ending in another arrangement of the same planes, which ranks 1.53 J/m² behind: valence offset +0.71 eV, conduction offset +2.02 eV, dipole +3.57 eV and work of separation 1.72 J/m², with a bare ionisation energy of 4.08 eV for SrMnO₃, a bare ionisation energy of 6.94 eV for ZnGeN₂ and Ge–O nearest across (its joined cell's furthest atom, of O, moved 0.56 Å; less sure, for next to no gap in the joined cell, states deep in a bare slab's gap and the start of a reaction or of mixing)", "another pair of endings ties with the first, in this ranking or in the potential's alone, so its values could have come first"], "bonding": "shortest distance across 1.87 Å (N–Mn, the film's atom first); contacts within 1.17 times their covalent radii and 0.7 Å of both atoms' shortest: N–Mn 7.0 per nm² at 1.87–1.96 Å, Ge–O 3.5 per nm² at 1.89 Å, Zn–O 3.5 per nm² at 2.08 Å", "magnetism": ["bulk SrMnO₃ is antiferromagnetic, with 2.7 µB on Mn, which came lowest from 4 collinear starts in VASP's r²SCAN before it was relaxed, by 11 meV for each magnetic atom; longer and non-collinear orders weren't tried, and the real crystal's may differ", "in our DFT code's spheres, which differ from VASP's, its magnetic atoms nearest the interface have 2.4 to 2.5 µB on Mn, against 2.3 µB on Mn at the bare face; inside the slab they have 2.4 µB on Mn", "SrMnO₃'s cells are counted as magnetic ones, and its slab's moments needn't cancel", "SrMnO₃'s edges leave out spin–orbit coupling", "with spins started as in the bulk, the joined cell has 0.0 µB, and its parts 0.0"], "moments_of_the_structures_atoms_bohr_magnetons": [-0.0, 0.02, -0.0, -0.02, 2.39, -0.0, 0.0, -2.39, -0.0, -0.0, 0.0, -0.01, 0.0, 0.01, 2.39, 0.0, 0.0, -2.39, 0.0, 0.0, -0.0, -0.0, -0.0, 0.0, 2.38, -0.0, -0.0, -2.38, -0.0, -0.0, 0.0, 0.0, 0.0, -0.0, 2.38, 0.0, 0.0, -2.38, 0.0, 0.0, -0.0, 0.0, -0.0, -0.0, 2.37, -0.01, -0.0, -2.37, -0.0, -0.0, 0.0, 0.04, 0.0, -0.02, 2.43, -0.02, 0.06, -2.47, 0.03, -0.02, 0.0, -0.0, -0.0, -0.0, 0.0, -0.0, -0.0, 0.0, -0.0, -0.0, 0.0, 0.0, -0.0, 0.0, -0.0, 0.0, 0.0, 0.0, -0.0, -0.0, 0.0, -0.0, 0.0, -0.0, -0.0, -0.0, 0.0, -0.0, -0.0, 0.0, -0.0, 0.0, -0.0, 0.0, -0.0, -0.0, 0.0, -0.0, 0.0, -0.0, -0.0, 0.0, -0.0, 0.0, -0.05, -0.0, -0.0, 0.03], "structure": {"cell_A": [[5.358, 0.0, 0.0], [0.0, 5.358, 0.0], [0.0, 0.0, 53.76]], "symbols": "Sr O Sr O Mn O O Mn O O Sr O Sr O Mn O O Mn O O Sr O Sr O Mn O O Mn O O Sr O Sr O Mn O O Mn O O Sr O Sr O Mn O O Mn O O Sr O Sr O Mn O O Mn O O N Ge Zn N N Zn Ge N N Ge Zn N N Zn Ge N N Ge Zn N N Zn Ge N N Ge Zn N N Zn Ge N N Ge Zn N N Zn Ge N N Ge Zn N N Zn Ge N", "substrate_atoms": 60, "positions_from_the_learned_potential_A": [[2.68, 0.0, 6.83], [0.0, 5.36, 6.7], [0.0, 2.68, 6.83], [2.68, 2.68, 6.7], [0.0, 5.36, 8.57], [1.34, 4.02, 8.61], [1.34, 1.34, 8.61], [2.68, 2.68, 8.57], [4.02, 1.34, 8.61], [4.02, 4.02, 8.61], [5.36, 2.68, 10.52], [2.68, 2.68, 10.5], [2.68, 0.0, 10.52], [5.36, 5.36, 10.5], [2.68, 2.68, 12.4], [4.02, 1.34, 12.4], [4.02, 4.02, 12.4], [0.0, 0.0, 12.4], [1.34, 4.02, 12.4], [1.34, 1.34, 12.4], [2.68, -0.0, 14.3], [0.0, 0.0, 14.3], [-0.0, 2.68, 14.3], [2.68, 2.68, 14.3], [0.0, 0.0, 16.19], [1.34, 4.02, 16.19], [1.34, 1.34, 16.19], [2.68, 2.68, 16.19], [4.02, 1.34, 16.19], [4.02, 4.02, 16.19], [-0.0, 2.68, 18.08], [2.68, 2.68, 18.08], [2.68, -0.0, 18.08], [0.0, 0.0, 18.08], [2.68, 2.68, 19.98], [4.02, 1.34, 19.98], [4.02, 4.02, 19.98], [0.0, 0.0, 19.98], [1.34, 4.02, 19.98], [1.34, 1.34, 19.98], [2.68, -0.0, 21.87], [0.0, 0.0, 21.87], [-0.0, 2.68, 21.87], [2.68, 2.68, 21.87], [0.03, 0.0, 23.77], [1.35, 4.03, 23.72], [1.33, 1.34, 23.7], [2.65, 2.68, 23.78], [4.02, 1.34, 23.83], [4.02, 4.02, 23.85], [5.32, 2.72, 25.64], [2.45, 2.61, 25.71], [2.72, 0.05, 25.63], [0.24, 5.35, 25.75], [2.7, 2.73, 27.59], [4.18, 1.43, 27.35], [3.85, 4.09, 27.27], [5.35, 5.33, 27.62], [1.05, 3.61, 27.85], [1.74, 0.87, 27.96], [2.25, 5.31, 47.06], [0.71, 0.67, 46.62], [2.12, 3.44, 46.77], [0.42, 2.44, 46.78], [5.0, 5.13, 45.43], [3.17, 0.59, 45.37], [4.95, 3.24, 45.34], [3.2, 2.67, 45.23], [0.52, 2.67, 43.8], [2.28, 3.26, 43.7], [0.46, 0.59, 43.68], [2.34, 5.15, 43.63], [3.04, 2.46, 42.21], [4.92, 3.26, 42.11], [3.1, 0.57, 42.12], [4.85, 5.34, 42.02], [2.18, 5.34, 40.61], [0.42, 0.57, 40.51], [2.24, 3.26, 40.52], [0.36, 2.46, 40.42], [5.02, 5.14, 39.01], [3.13, 0.57, 38.91], [4.96, 3.25, 38.92], [3.2, 2.66, 38.82], [0.52, 2.66, 37.41], [2.28, 3.25, 37.31], [0.45, 0.57, 37.31], [2.34, 5.14, 37.21], [3.04, 2.46, 35.8], [4.92, 3.26, 35.71], [3.1, 0.57, 35.71], [4.85, 5.34, 35.61], [2.18, 5.34, 34.2], [0.42, 0.57, 34.11], [2.25, 3.26, 34.12], [0.37, 2.46, 34.03], [5.0, 5.14, 32.63], [3.13, 0.59, 32.5], [4.97, 3.26, 32.53], [3.22, 2.67, 32.42], [0.57, 2.62, 31.06], [2.29, 3.28, 30.92], [0.42, 0.58, 30.94], [2.26, 5.15, 30.81], [3.14, 2.47, 29.49], [5.03, 3.22, 29.39], [3.06, 0.58, 29.34], [4.77, 5.24, 29.41]], "relaxed_positions_A": [[2.68, 0.0, 6.83], [0.0, 5.36, 6.7], [0.0, 2.68, 6.83], [2.68, 2.68, 6.7], [0.0, 5.36, 8.57], [1.34, 4.02, 8.61], [1.34, 1.34, 8.61], [2.68, 2.68, 8.57], [4.02, 1.34, 8.61], [4.02, 4.02, 8.61], [5.36, 2.68, 10.52], [2.68, 2.68, 10.5], [2.68, 0.0, 10.52], [5.36, 5.36, 10.5], [2.68, 2.68, 12.4], [4.02, 1.34, 12.4], [4.02, 4.02, 12.4], [0.0, 0.0, 12.4], [1.34, 4.02, 12.4], [1.34, 1.34, 12.4], [2.68, 0.0, 14.3], [0.0, 0.0, 14.3], [0.0, 2.68, 14.3], [2.68, 2.68, 14.3], [0.0, 0.0, 16.19], [1.34, 4.02, 16.19], [1.34, 1.34, 16.19], [2.68, 2.68, 16.19], [4.02, 1.34, 16.19], [4.02, 4.02, 16.19], [0.0, 2.68, 18.08], [2.68, 2.68, 18.08], [2.68, 0.0, 18.08], [0.0, 0.0, 18.08], [2.68, 2.68, 19.98], [4.02, 1.34, 19.98], [4.02, 4.02, 19.98], [0.0, 0.0, 19.98], [1.34, 4.02, 19.98], [1.34, 1.34, 19.98], [2.68, 0.0, 21.87], [0.0, 0.0, 21.87], [0.0, 2.68, 21.87], [2.68, 2.68, 21.87], [0.03, 0.0, 23.78], [1.35, 4.02, 23.71], [1.34, 1.34, 23.69], [2.66, 2.68, 23.77], [4.02, 1.34, 23.82], [4.02, 4.01, 23.84], [5.34, 2.71, 25.6], [2.48, 2.62, 25.68], [2.7, 0.03, 25.59], [0.2, 5.35, 25.66], [2.71, 2.68, 27.59], [4.22, 1.43, 27.38], [3.85, 4.1, 27.29], [5.32, 5.29, 27.63], [1.08, 3.62, 27.87], [1.74, 0.88, 27.97], [2.24, 5.32, 47.07], [0.7, 0.68, 46.63], [2.11, 3.44, 46.77], [0.41, 2.44, 46.78], [4.99, 5.14, 45.43], [3.16, 0.6, 45.38], [4.94, 3.25, 45.34], [3.19, 2.67, 45.23], [0.51, 2.68, 43.81], [2.27, 3.27, 43.71], [0.45, 0.59, 43.68], [2.33, 5.16, 43.63], [3.03, 2.47, 42.22], [4.91, 3.27, 42.12], [3.09, 0.58, 42.12], [4.85, 5.35, 42.02], [2.17, 5.35, 40.61], [0.41, 0.58, 40.51], [2.23, 3.27, 40.52], [0.35, 2.47, 40.43], [5.01, 5.15, 39.01], [3.12, 0.58, 38.91], [4.95, 3.26, 38.92], [3.19, 2.66, 38.82], [0.51, 2.66, 37.41], [2.27, 3.26, 37.31], [0.44, 0.58, 37.32], [2.33, 5.15, 37.22], [3.03, 2.47, 35.81], [4.91, 3.27, 35.71], [3.09, 0.58, 35.72], [4.85, 5.35, 35.62], [2.17, 5.35, 34.21], [0.41, 0.58, 34.11], [2.24, 3.27, 34.12], [0.36, 2.47, 34.03], [4.99, 5.15, 32.63], [3.12, 0.6, 32.5], [4.96, 3.26, 32.53], [3.21, 2.68, 32.42], [0.56, 2.64, 31.05], [2.28, 3.29, 30.92], [0.41, 0.6, 30.94], [2.25, 5.16, 30.82], [3.14, 2.48, 29.5], [5.03, 3.21, 29.35], [3.03, 0.6, 29.33], [4.74, 5.25, 29.4]], "largest_force_eV_per_A": 0.053}, "notes_on_the_results": {"warnings": ["Alone, the slab of SrMnO₃ has states deep in its gap, as a face that isn't fully reconstructed does. Its bare levels, the dipole and the work may therefore be far from a real surface's, and so may the line-up where the crystals hardly bond."]}, "run_times": ["structure search with the learned potential PET-MAD and D3 (108 atoms): 381 s on 16 vCPUs (AMD EPYC).", "r²SCAN+rVV10 potentials and edges of a bulk crystal in our DFT code, 2 runs (10 to 16 atoms): 9 to 10 s each on 16 vCPUs (AMD EPYC).", "HSE06 band edges of a bulk crystal in our DFT code, 2 runs (10 to 16 atoms): 10 to 16 s each on 16 vCPUs (AMD EPYC).", "r²SCAN+rVV10 relaxation of a slab in our DFT code, 5 runs (48 to 108 atoms): 82 to 2,299 s each on 16 vCPUs (Intel Xeon).", "r²SCAN+rVV10 single point of a slab in our DFT code, 5 runs (48 to 108 atoms): 20 to 407 s each on 16 vCPUs (Intel Xeon).", "r²SCAN+rVV10 relaxation of a slab in our DFT code, 2 runs (60 atoms): 648 to 955 s each on 16 vCPUs (AMD EPYC, Intel Xeon).", "r²SCAN+rVV10 single point of a slab in our DFT code, 2 runs (60 atoms): 324 to 371 s each on 16 vCPUs (AMD EPYC, Intel Xeon)."]}